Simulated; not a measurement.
{"formula": "AgInGa4Te8", "space_group": "C2", "property": "Seebeck coefficient against doping and temperature", "of": {"carriers": "electrons"}, "method": {"name": "Boltzmann equation at a constant relaxation time, on r²SCAN's bands with spin–orbit coupling and without rVV10", "program": "The DFT code and BoltzTraP2 26.3.1", "known_error": "In our tests on 18 doped crystals with gaps under 1 eV in r²SCAN, it missed 76 measured coefficients by 24 μV/K in the median, and nine in ten by under 100. Our checks add no k-points between the lines that a note describes, so a value can occasionally be off by several times what they show, above all where many bands cross near an edge, as in a supercell."}, "notes": ["The undoped values hang on the gap, and the coefficient above all on the assumption that electrons and holes have the same relaxation time. At 300 K they hold only for a perfect crystal, since a real one's defects can outnumber so few carriers.", "Each mass is that of one parabolic band with as many electrons and the same conductivity or Seebeck coefficient. Those are of the electrons alone, and count the undoped crystal's own among them.", "The values without an axis are for grains of all orientations side by side. In so low a symmetry the axes are the conductivity's principal ones, which are found anew at each doping and temperature.", "While one sign of carrier conducts, the coefficient depends on how the relaxation time changes with energy, and not on its length. The second set of values has scattering in proportion to the density of states, which in doped crystals missed measurements by more, nearly always falling short, and sometimes had the wrong sign.", "The highest power factor is sought among the dopings of 10¹⁷ to 10²¹ per cm³ that give the coefficient the carriers' own sign, and leave the Fermi level within 0.5 eV of the gap.", "Doping only moves the Fermi level in the static crystal's bands, which is crude at 10²¹ per cm³. Phonon drag and polarons are left out, and whether the crystal can be so doped or so heated isn't calculated.", "The remaining notes are on the crystal's structure and ground state.", "r²SCAN+rVV10 puts Cu's and Ag's filled d levels too high, so such a compound's gap is typically 0.6 to 1.1 eV too narrow, and can close.", "With spin–orbit coupling a gap in r²SCAN+rVV10 is usually too narrow, so it needn't be nearer the real one than the gap without."], "caution": "Some of these results are doubtful; see the notes after them.", "values": {"net_doping_per_cm3": [1e+18, 1e+19, 1e+20, 1e+21], "seebeck_coefficient_microvolt_per_K": {"300 K": [-315, -154, -51, null], "600 K": [-392, -245, -99, null], "900 K": [-222, -278, -140, null]}, "seebeck_coefficient_with_scattering_by_density_of_states_microvolt_per_K": {"300 K": [-219, -78, -19, null], "600 K": [-322, -160, -43, null], "900 K": [-262, -208, -68, null]}, "seebeck_coefficient_by_axis_microvolt_per_K": {"best conducting": {"300 K": [-308, -148, -52, null], "600 K": [-392, -242, -101, null], "900 K": [-228, -281, -144, null]}, "second": {"300 K": [-318, -158, -52, null], "600 K": [-395, -248, -100, null], "900 K": [-241, -282, -144, null]}, "third": {"300 K": [-322, -158, -49, null], "600 K": [-389, -245, -93, null], "900 K": [-191, -268, -128, null]}}, "conductivity_over_relaxation_time_1e18_per_ohm_m_s": {"300 K": [0.15, 1.3, 10, null], "600 K": [0.14, 1.2, 9.7, null], "900 K": [0.48, 1.2, 9.0, null]}, "conductivity_over_relaxation_time_by_axis_1e18_per_ohm_m_s": {"best conducting": {"300 K": [0.17, 1.5, 11, null], "600 K": [0.16, 1.3, 11, null], "900 K": [0.52, 1.3, 10, null]}, "second": {"300 K": [0.15, 1.4, 11, null], "600 K": [0.15, 1.2, 10, null], "900 K": [0.5, 1.2, 9.7, null]}, "third": {"300 K": [0.12, 1.1, 8.6, null], "600 K": [0.12, 1.0, 8.1, null], "900 K": [0.41, 0.97, 7.2, null]}}, "undoped_seebeck_coefficient_microvolt_per_K": {"300 K": -381, "600 K": -244, "900 K": -188}, "undoped_seebeck_coefficient_with_scattering_by_density_of_states_microvolt_per_K": {"300 K": -577, "600 K": -351, "900 K": -263}, "undoped_seebeck_coefficient_by_axis_microvolt_per_K": {"best conducting": {"300 K": -362, "600 K": -250, "900 K": -191}, "second": {"300 K": -394, "600 K": -260, "900 K": -214}, "third": {"300 K": -393, "600 K": -217, "900 K": -152}}, "undoped_conductivity_over_relaxation_time_1e18_per_ohm_m_s": {"300 K": 0.00026, "600 K": 0.054, "900 K": 0.43}, "undoped_conductivity_over_relaxation_time_by_axis_1e18_per_ohm_m_s": {"best conducting": {"300 K": 0.00031, "600 K": 0.06, "900 K": 0.48}, "second": {"300 K": 0.00027, "600 K": 0.056, "900 K": 0.45}, "third": {"300 K": 0.00021, "600 K": 0.046, "900 K": 0.38}}, "undoped_carriers_of_each_sign_per_cm3": {"300 K": 1300000000000000.0, "600 K": 3.3e+17, "900 K": 3.2e+18}, "fermi_level_above_the_conduction_band_bottom_eV": {"300 K": [-0.02, 0.06, 0.23, null], "600 K": [-0.11, 0.02, 0.21, null], "900 K": [-0.14, -0.05, 0.18, null]}, "conductivity_mass_in_electron_masses": {"300 K": [0.19, 0.21, 0.28, null], "600 K": [0.23, 0.24, 0.29, null], "900 K": [0.26, 0.27, 0.31, null]}, "seebeck_mass_in_electron_masses": {"300 K": [0.25, 0.29, 0.37, null], "600 K": [0.31, 0.33, 0.38, null], "900 K": [0.35, 0.36, 0.4, null]}, "highest_power_factor_over_relaxation_time_1e10_W_per_m_K2_s": {"300 K": 3.4, "600 K": 9.7, "900 K": 18}, "doping_at_that_power_factor_per_cm3": {"300 K": 2e+19, "600 K": 6e+19, "900 K": 1e+20}, "seebeck_coefficient_at_that_power_factor_microvolt_per_K": {"300 K": -112, "600 K": -128, "900 K": -133}, "gap_of_these_bands_eV": 0.41}, "structure": {"cell": {"a": 8.652, "b": 11.828, "c": 8.65, "beta": 90.25}, "sites": [["Ag", "2a", 0, 0, 0], ["In", "2b", 0, 0.5052, 0.5], ["Ga", "2a", 0, 0.5145, 0], ["Ga", "2b", 0, 0.99, 0.5], ["Ga", "4c", 0.2379, 0.7528, 0.2463], ["Te", "4c", 0.0079, 0.366, 0.2352], ["Te", "4c", 0.0204, 0.8635, 0.7429], ["Te", "4c", 0.2319, 0.1395, 0.4861], ["Te", "4c", 0.2452, 0.6398, 0.9879]], "relaxed_in": "r²SCAN+rVV10", "starting_structure": "a guess, made by putting other elements into another crystal's structure, and relaxing or resizing it with learned potentials"}, "ground_state": {"method": "r²SCAN+rVV10", "program": "dft", "energy_above_hull_meV_per_atom": 0, "magnetic_order": "none"}, "notes_on_the_results": {"notes": ["The undoped crystal's own electrons and holes change the coefficient by 10 μV/K or more up to 10¹⁸ per cm³ at 600 K and up to 10¹⁹ at 900 K, and the second set's often at heavier doping and lower temperature too. Those values hang on the gap, and on giving electrons and holes the same relaxation time. r²SCAN usually makes a gap too narrow. HSE06 gives these bands a gap of 0.75 eV.", "The bands have a gap of 0.41 eV, against a gap of 0.58 eV without spin–orbit coupling.", "Within 0.3 eV of their bottom, the conduction bands have minima at Γ (one valley) and at the zone-boundary point k = (0, 1, 0) (one valley, 0.05 eV higher). Here k is in the reciprocal axes of the conventional cell. Valleys with a barrier of under 15 meV between them count as one. Where two bands cross, the interpolation can make the crossing look like a valley.", "The sums count the calculated bands' states within 1.2 eV of the band edges, with BoltzTraP2's limit on the Fermi function's argument (fd._FD_XMAX) set to 60. For the second set, our script finds the mean squared velocity at each energy in bins of 0.005 meV, on up to eight randomly shifted k-meshes.", "BoltzTraP2 interpolated the bands from 1,047 k-points that symmetry leaves distinct, and misses further points near the edges by about 1 meV. The crystal's lattice planes lie up to 8.6 Å apart, so each k-point near a band edge was put on a line of 12 across the zone, at right angles to those planes. As a check, the sums were repeated with lines of half as many, and with a Fourier series that is smoother from one line to the next, each time with other random shifts. That changes the given tables of Seebeck coefficients and conductivities by 5% or less, with a coefficient's size taken as at least 86 μV/K and at most 500.", "A null Seebeck coefficient at one doping is where the Fermi level would lie over 0.5 eV beyond the gap, which wasn't calculated."]}, "run_times": {"this_property": ["r²SCAN single point (14 atoms, 24 k-points): 22 s on 4 vCPUs (AMD EPYC).", "r²SCAN single point (14 atoms, 96 k-points): 16 s on 16 vCPUs (AMD EPYC).", "r²SCAN single point with band energies, 2 runs (14 atoms, 63 k-points): 18 s (bands at 13 k-points) and 47 s (bands at 113 k-points) on 16 vCPUs (AMD EPYC).", "r²SCAN+SOC single point with band energies, 4 runs (14 atoms, 48 k-points): from 38 s (bands at 37 k-points) to 5.7 min (bands at 110 k-points) on 16 vCPUs, summing to 11 min.", "r²SCAN+SOC single point with band energies, 5 runs (14 atoms, 48 k-points): from 3.1 min (bands at 158 k-points) to 7.2 min (bands at 157 k-points) on 16 vCPUs (Intel Xeon), summing to 22 min.", "BoltzTraP2, band interpolation and Boltzmann transport, 3 runs (14 atoms, 18 bands): from 29 s to 86 s (both of those: 1,047 irreducible k-points) on 4 vCPUs (AMD EPYC), summing to 3.0 min.", "BoltzTraP2, band interpolation and search for valleys (14 atoms, 18 bands, 264 irreducible k-points): 8 s on 4 vCPUs (AMD EPYC).", "Together these used 9.4 vCPU-hours."]}}